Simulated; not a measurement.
{"formula": "Zr4NiGa3", "space_group": "Pmm2", "property": "plasma frequency and Fermi velocity", "method": {"name": "r²SCAN", "program": "The DFT code and BoltzTraP2 26.3.1", "known_error": "In our tests on 28 metals, its plasma frequencies missed the measured ones by 13% in the median and were mostly too high, most of all in the magnets Fe and FeSn, at 1.7 and 2.6 times the measured."}, "notes": ["BoltzTraP2 interpolated the bands from 637 irreducible k-points. The sums over the Fermi surface are at 300 K, without spin–orbit coupling. The plasma frequency is Drude's, unscreened. All electrons are taken to have one mean free path λ, which isn't calculated. Correlations that make electrons heavier are left out."], "structure": {"cell": {"a": 3.813, "b": 3.839, "c": 10.195}, "sites": [["Zr", "1a", 0, 0, 0], ["Zr", "1b", 0, 0.5, 0.3003], ["Zr", "1c", 0.5, 0, 0.5095], ["Zr", "1d", 0.5, 0.5, 0.7896], ["Ni", "1a", 0, 0, 0.739], ["Ga", "1b", 0, 0.5, 0.5781], ["Ga", "1c", 0.5, 0, 0.2304], ["Ga", "1d", 0.5, 0.5, 0.0722]], "relaxed_in": "r²SCAN", "starting_structure": "a guess, made by putting other elements into a known structure and scaling its cell"}, "values": {"plasma_frequency_eV": 2.91, "rms_fermi_velocity_1e5_m_per_s": 2.85, "resistivity_times_mean_free_path_1e-16_ohm_m2": 17.9, "lowest_plasma_frequency_eV": 2.05, "highest_plasma_frequency_eV": 3.64, "resistivity_times_mean_free_path_along_best_axis_1e-16_ohm_m2": 11.9, "resistivity_times_mean_free_path_along_worst_axis_1e-16_ohm_m2": 34.1}, "ground_state": {"method": "r²SCAN", "program": "dft", "energy_above_hull_meV_per_atom": 61, "magnetic_order": "none"}, "notes_on_the_results": {"notes": ["The plasma frequency is 3.64 eV along b, 2.82 along a and 2.05 along c, with a root mean square of 2.91. On their own k-mesh, these sums have 0.75 states per eV and atom at the Fermi level.", "The resistivity times λ is 11.9 × 10⁻¹⁶ Ω m² along b, 18.3 along a and 34.1 along c, with a harmonic mean of 17.9."]}, "run_times": {"this_property": ["r²SCAN single point with band energies (8 atoms, 288 k-points, bands at 100 k-points): 32 s on 4 vCPUs (AMD EPYC).", "r²SCAN single point with band energies, 4 runs (8 atoms, 288 k-points): from 13 s (bands at 245 k-points) to 20 s (bands at 320 k-points) on 16 vCPUs (AMD EPYC), summing to 68 s.", "BoltzTraP2, band interpolation and Boltzmann transport, 3 runs (8 atoms, 8 bands): from 3 s (100 irreducible k-points) to 5 s (637 irreducible k-points) on 4 vCPUs (AMD EPYC), summing to 11 s.", "Together these used 21 vCPU-minutes."]}}